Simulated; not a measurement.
{"formula": "V5B2S", "space_group": "I4/mcm", "property": "orbital make-up of the electronic states", "method": {"name": "r²SCAN, with Löwdin's projections of the states", "program": "our DFT code", "known_error": "In our tests on 61 crystals, our DFT code and VASP agreed within 0.05 eV on a centre and 1 point on a share nine times in ten, but another choice of orbitals often changes a share by 10 to 60% of itself, and typically moves a centre by 0.1 eV, or by 0.3 for an early metal's d and 0.7 for a metal's p."}, "notes": ["Our DFT code projects the states on free atoms' orbitals, made orthogonal by Löwdin's method, and our own script averages over energy, so counts and shares are approximate.", "A shell's centre is the mean energy of the middle 80% of its filled states, over all its element's atoms, and its marks are the means around their 10% and 90% points. Its count includes its share of the bonds, so a formally empty shell has one too.", "Energies are from the Fermi level, and states are counted down to −17 eV. A shell may have gaps between its marks, so its centre is a mean and needn't be a level. Weight in a distant band can pull a mark far out, and the centre too.", "Densities of states are of both spins, and are converged to about 5%, except beside narrow peaks and in dips. Those at the Fermi level are averaged over about 0.1 eV, so beside a steep edge they take in its tail.", "The rest of the states lies in shells that aren't named, such as most elements' outer s, or in no orbital, as between the atoms. Most metals' empty p shells aren't projected on, so their neighbours' counts and shares take in part of that weight."], "structure": {"cell": {"a": 5.682, "c": 10.5}, "sites": [["V", "4c", 0, 0, 0], ["V", "16l", 0.169, 0.669, 0.1409], ["B", "8h", 0.3843, 0.8843, 0], ["S", "4a", 0, 0, 0.25]], "relaxed_in": "r²SCAN", "starting_structure": "a guess, made by putting other elements into another crystal's structure, and relaxing or resizing it with learned potentials"}, "values": {"filled_shells": {"V 3d": {"electrons_per_atom": 4.0, "centre_eV": -2.42, "lower_mark_eV": -6.1, "upper_mark_eV": -0.8}, "B 2p": {"electrons_per_atom": 2.7, "centre_eV": -4.06, "lower_mark_eV": -7.5, "upper_mark_eV": -2.1}, "S 3p": {"electrons_per_atom": 4.3, "centre_eV": -7.28, "lower_mark_eV": -8.1, "upper_mark_eV": -5.3}}, "states_at_the_fermi_level_per_eV_per_atom": 0.5, "mean_states_per_eV_per_atom_in_ranges_from_the_fermi_level": {"−1.5 to 0 eV": 0.47, "−0.3 to 0 eV": 0.41, "0 to 0.3 eV": 0.53, "0 to 1.5 eV": 0.86}, "shares_at_the_fermi_level_percent": {"V 3d": 92, "B 2p": 3, "S 3p": 1, "the rest": 4}, "states_at_the_fermi_level_per_eV_per_atom_of_its_element": {"V 3d": 0.73, "B 2p": 0.06, "S 3p": 0.037}}, "ground_state": {"method": "r²SCAN", "program": "our DFT code", "energy_above_hull_meV_per_atom": 0, "magnetic_order": "none"}, "notes_on_the_results": {"notes": ["Within 1.5 eV of the Fermi level the density of states, per eV and atom and averaged over about 0.1 eV, is highest (1.23) at +1.35 eV. Within 1.5 eV of the Fermi level it is lowest (0.17) at −0.45 eV."]}, "run_times": {"this_property": ["Our DFT code, r²SCAN single point with density of states (16 atoms, 7×7×7 k-mesh, 13×13×13 k-mesh for the density of states): 20 s on 16 vCPUs (AMD EPYC)."]}}